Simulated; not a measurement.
{"material": "Pm-3m MgPd(110) on P4₂/nmc ZrO₂(100)", "family": "metals on semiconductors and insulators", "design": {"substrate": "ZrO2 P4_2/nmc", "film": "MgPd", "fit": 1}, "method": "One abrupt interface between two stoichiometric slabs in vacuum, at 0 K, with the film strained to the substrate. Indices are on the axes of each space group's standard setting. Each crystal was relaxed beforehand in r²SCAN+rVV10 in VASP. The learned potential PET-MAD ranked its faces and endings, and with D3 chose the arrangement, and but for magnetic metals and some other magnets set the film's thinning and inner displacements and each slab's far face, which DFT holds as they are. r²SCAN+rVV10 in our DFT code (PAW, 480 eV, dipole correction) relaxed up to 6 Å on each side of the interface, and the same atoms of each slab alone, for up to three pairs of endings. The values are those of the pair with the highest work of separation less the cost of its two cuts, which is the potential's less what the bare slabs gain in DFT. Band edges are those of the unstrained bulk crystals in HSE06, plus any spin–orbit shift from r²SCAN in VASP, lined up by the atoms' potentials in each slab's middle, and followed to the interface along any field there.", "check_against_measurements": {"summary": "The barriers were compared with published measurements on 249 pairs, whatever face was measured and with a pair's two barriers related by its measured gap, and were 0.45 eV off for electrons and 0.53 for holes (root mean square), with the largest misses on wide gaps. Their differences between two substrates under one metal beat predicting none, though for electrons only narrowly without the gaps of over 5 eV, but those between two metals on one substrate didn't: they were 0.44 eV off against 0.38, though 70% of those measured at 0.2 eV or more had the right sign. The works were compared with those of 62 pairs, mostly from liquid drops on ceramics or glass and then raised by 28% (the median by which the solid metals' calculated surface energies exceed their liquids' measured surface tensions), and were 0.76 J/m² too high on average, most of all on nitrides, SiC and diamond, and their differences were worse than predicting none (1.04 against 0.54 J/m²). The dipole is unchecked. Where two metals' barriers were calculated to differ by 0.65 eV or more, the measured difference was typically a third of that, so a ranking of metals is the calculation's, and may not hold in real contacts. The 25 electron barriers that were calculated at 0.6 eV or less, with 1.5 eV or more for holes, were 0.5 eV too low on average. About a fifth of the library was added after this comparison: most of its magnets, ordered alloys and semimetals, every crystal of over 24 atoms, and those with Pr, Nd or a noble gas. Eleven electron barriers with those metals, seven of them Cr's, were then 0.77 eV off, or 0.43 without Cr on BN, which was 2.2 eV too low. Three more were stopped unfinished.", "properties": {"electron barrier": {"bar": "missed, with an error in a change of substrate of 0.63 eV, against a bar of 0.40 and 1.31 for predicting no change", "least_change_taken_as_resolved": "0.65 eV"}, "hole barrier": {"bar": "missed, with an error in a change of substrate of 0.80 eV, against a bar of 0.40 and 1.71 for predicting no change", "least_change_taken_as_resolved": "0.8 eV"}}, "failed": {"a barrier's change between two metals on one substrate": "an error of 0.44 eV, against a bar of 0.40 and 0.38 for predicting no change", "work of separation": "an error in a change of 1.04 J/m², against a bar of 0.45 and 0.54 for predicting no change"}}, "known_limit": "Against measurements of liquid metals on crystals with a gap, this method's works of separation did worse than predicting no change. They are those of ideal, clean faces, and can be many times the measured ones, above all on diamond, SiC and nitrides.", "warnings": ["Nothing tests how far the two crystals would react in time, or whether this interface could be grown. Other faces, endings or oxygen contents can give very different values."], "substrate": {"formula": "ZrO2", "space_group": "P4_2/nmc", "lattice_lengths_A": [3.596, 3.596, 5.201], "face": "(100)", "cells_in_the_ending": 1, "outer_planes_before_relaxing": "ZrO₂, ZrO₂ at 1.8 Å", "on_the_relaxed_bare_face": "each element's outermost atom lies at a depth of 0.0 Å for O and 0.3 Å for Zr", "hse06_gap_eV": 5.69, "r2scan_rvv10_gap_without_spin_orbit_coupling_eV": 4.58, "spin_orbit_coupling_included": true, "bare_ionisation_energy_eV": 7.11, "bare_electron_affinity_eV": 1.42}, "film": {"formula": "MgPd", "space_group": "Pm-3m", "lattice_lengths_A": [3.142, 3.142, 3.142], "face": "(110)", "cells_in_the_ending": 1, "outer_planes_before_relaxing": "MgPd, MgPd at 2.2 Å", "on_the_relaxed_bare_face": "each element's outermost atom lies at a depth of 0.0 Å for Mg and 0.3 Å for Pd", "note": "The lattice lengths are the unstrained crystal's, and the bare levels the strained film's.", "bare_work_function_eV": 4.2}, "fit": "4 cells of MgPd(110) on 3 of ZrO₂(100), with [001] along [011], in 56.1 Å² and 147 atoms; the film is strained by +1.4% and −0.9% in the plane and −0.1% along its normal", "values": {"electron_barrier_eV": 1.53, "hole_barrier_eV": 4.16, "work_of_separation_J_per_m2": 1.26, "shortest_distance_across_A": 2.0, "interface_dipole_eV": 1.25}, "standard_errors": {}, "definitions": {"electron_barrier_eV": "The substrate's conduction edge less the Fermi level.", "hole_barrier_eV": "The Fermi level less the substrate's valence edge.", "work_of_separation_J_per_m2": "The energy to part the interface into two relaxed slabs, with the film still strained.", "shortest_distance_across_A": "The shortest distance between an atom of the substrate and one of the film.", "interface_dipole_eV": "How far joining raises the film's levels against the substrate's, from where a common vacuum level puts them."}, "search": ["the learned potential PET-MAD, with D3's dispersion, relaxed 32 placings, and has a work of separation of 1.50 J/m² for this one", "ZrO₂ ends, before relaxing and in one cell of its face, in ZrO₂, ZrO₂ at 1.8 Å", "MgPd ends, before relaxing and in one cell of its face, in MgPd, MgPd at 2.2 Å"], "other_endings": [], "bonding": "shortest distance across 2.00 Å (Mg–O, the film's atom first); contacts within 1.17 times their covalent radii and 0.7 Å of both atoms' shortest: Mg–O 7.1 per nm² at 2.00–2.25 Å, Pd–Zr 5.3 per nm² at 2.88–3.07 Å", "structure": {"cell_A": [[3.596, 5.201, 0.0], [-7.192, 5.201, 0.0], [0.0, 0.0, 44.8]], "symbols": "Zr O O Zr O O Zr O O Zr O O Zr O O Zr O O Zr O O Zr O O Zr O O Zr O O Zr O O Zr O O Zr O O Zr O O Zr O O Zr O O Zr O O Zr O O Zr O O Zr O O Zr O O Zr O O Zr O O Zr O O Zr O O Zr O O Zr O O Zr O O Zr O O Zr O O Zr O O Zr O O Zr O O Mg Pd Mg Pd Mg Pd Mg Pd Mg Pd Mg Pd Mg Pd Mg Pd Mg Pd Mg Pd Mg Pd Mg Pd Mg Pd Mg Pd Mg Pd Mg Pd Mg Pd Mg Pd Mg Pd Mg Pd Mg Pd Mg Pd Mg Pd Mg Pd", "substrate_atoms": 99, "positions_from_the_learned_potential_A": [[-3.6, 7.31, 6.98], [-1.8, 6.18, 6.64], [-1.8, 8.63, 6.7], [-1.8, 4.76, 8.25], [-3.59, 5.95, 8.5], [-3.6, 8.59, 8.53], [-3.59, 7.75, 10.47], [-1.8, 6.8, 10.47], [-5.4, 4.19, 10.31], [-1.8, 5.2, 12.15], [-3.6, 6.24, 12.15], [-3.6, 8.84, 12.15], [-3.6, 7.8, 13.95], [-1.8, 6.76, 13.95], [-5.39, 4.16, 13.95], [-1.8, 5.2, 15.75], [-3.6, 6.24, 15.75], [-3.6, 8.84, 15.75], [-3.6, 7.8, 17.55], [-1.8, 6.76, 17.55], [-5.39, 4.16, 17.55], [-1.8, 5.2, 19.34], [-3.6, 6.24, 19.34], [-3.6, 8.84, 19.34], [-3.6, 7.79, 21.09], [-1.78, 6.74, 21.27], [-5.43, 4.17, 21.19], [-1.86, 5.09, 23.02], [-3.69, 6.14, 22.94], [-3.54, 8.78, 23.13], [-3.82, 7.5, 24.67], [-2.02, 6.51, 24.85], [-4.89, 3.85, 24.99], [-0.0, 2.11, 6.98], [-5.39, 6.18, 6.64], [1.8, 3.43, 6.7], [-5.39, 4.76, 8.25], [0.0, 0.75, 8.5], [-0.0, 3.39, 8.53], [0.0, 2.55, 10.47], [-5.39, 6.8, 10.47], [1.8, 4.19, 10.31], [-5.39, 5.2, 12.15], [0.0, 1.04, 12.15], [0.0, 3.64, 12.15], [0.0, 2.6, 13.95], [-5.39, 6.76, 13.95], [1.8, 4.16, 13.95], [-5.39, 5.2, 15.75], [0.0, 1.04, 15.75], [0.0, 3.64, 15.75], [0.0, 2.6, 17.55], [-5.39, 6.76, 17.55], [1.8, 4.16, 17.55], [-5.39, 5.2, 19.34], [0.0, 1.04, 19.34], [0.0, 3.64, 19.34], [-0.03, 2.49, 21.02], [-5.39, 6.84, 20.98], [2.0, 4.2, 21.19], [-5.34, 4.86, 23.21], [0.03, 0.96, 22.83], [0.03, 3.64, 22.74], [-0.02, 2.43, 24.35], [-5.52, 6.39, 24.74], [1.58, 3.76, 24.78], [-0.0, 7.31, 6.98], [1.8, 6.18, 6.64], [-1.8, 3.43, 6.7], [1.8, 4.76, 8.25], [0.0, 5.95, 8.5], [-3.6, 3.39, 8.53], [0.0, 7.75, 10.47], [-1.8, 1.6, 10.47], [-1.8, 4.19, 10.31], [1.8, 5.2, 12.15], [0.0, 6.24, 12.15], [-3.6, 3.64, 12.15], [-3.6, 2.6, 13.95], [-1.8, 1.56, 13.95], [-1.8, 4.16, 13.95], [1.8, 5.2, 15.75], [0.0, 6.24, 15.75], [-3.6, 3.64, 15.75], [-3.6, 2.6, 17.55], [-1.8, 1.56, 17.55], [-1.8, 4.16, 17.55], [1.8, 5.2, 19.34], [0.0, 6.24, 19.34], [-3.6, 3.64, 19.34], [-0.02, 7.8, 21.05], [-1.87, 1.53, 21.2], [-1.88, 4.17, 21.14], [1.83, 5.03, 23.06], [0.02, 6.09, 23.23], [-3.61, 3.53, 22.91], [0.14, 7.55, 24.67], [-1.54, 1.15, 24.92], [-1.77, 3.71, 24.62], [-4.33, 7.75, 38.16], [1.96, 5.14, 37.92], [1.06, 3.84, 35.84], [-3.43, 9.04, 35.87], [-4.33, 7.74, 33.66], [1.96, 5.14, 33.66], [1.06, 3.83, 31.44], [-3.43, 9.05, 31.48], [-4.35, 7.7, 29.36], [1.96, 5.12, 29.23], [1.09, 3.97, 26.82], [-3.5, 8.83, 27.28], [-0.74, 5.15, 38.16], [-1.64, 7.74, 37.92], [-2.53, 6.44, 35.84], [0.17, 6.44, 35.87], [-0.73, 5.14, 33.66], [-1.63, 7.74, 33.66], [-2.53, 6.44, 31.43], [0.17, 6.42, 31.46], [-0.74, 5.09, 29.26], [-1.62, 7.73, 29.23], [-2.28, 6.27, 26.9], [0.24, 6.6, 27.33], [-6.13, 5.15, 38.16], [0.16, 2.54, 37.92], [-0.73, 1.24, 35.84], [-5.23, 6.44, 35.87], [-6.13, 5.14, 33.66], [0.17, 2.54, 33.66], [-0.73, 1.24, 31.43], [-5.24, 6.42, 31.49], [-6.13, 5.15, 29.28], [0.17, 2.54, 29.16], [-0.75, 1.06, 26.95], [-5.22, 6.56, 27.18], [-2.54, 2.54, 38.16], [-3.43, 5.14, 37.92], [-4.33, 3.84, 35.84], [-1.63, 3.84, 35.87], [-2.53, 2.54, 33.66], [-3.43, 5.14, 33.66], [-4.33, 3.84, 31.43], [-1.62, 3.86, 31.5], [-2.49, 2.61, 29.36], [-3.43, 5.15, 29.17], [-4.51, 4.01, 26.95], [-1.59, 3.67, 27.11]], "relaxed_positions_A": [[-3.6, 7.31, 6.98], [-1.8, 6.18, 6.64], [-1.8, 8.63, 6.7], [-1.8, 4.76, 8.25], [-3.59, 5.95, 8.5], [-3.6, 8.59, 8.53], [-3.59, 7.75, 10.47], [-1.8, 6.8, 10.47], [-5.4, 4.19, 10.31], [-1.8, 5.2, 12.15], [-3.6, 6.24, 12.15], [-3.6, 8.84, 12.15], [-3.6, 7.8, 13.95], [-1.8, 6.76, 13.95], [-5.39, 4.16, 13.95], [-1.8, 5.2, 15.75], [-3.6, 6.24, 15.75], [-3.6, 8.84, 15.75], [-3.6, 7.8, 17.55], [-1.8, 6.76, 17.55], [-5.39, 4.16, 17.55], [-1.8, 5.2, 19.34], [-3.6, 6.24, 19.34], [-3.6, 8.84, 19.34], [-3.6, 7.81, 21.12], [-1.78, 6.76, 21.21], [-5.44, 4.19, 21.18], [-1.87, 5.09, 23.04], [-3.68, 6.16, 22.91], [-3.53, 8.8, 23.14], [-3.83, 7.52, 24.68], [-2.01, 6.51, 24.84], [-4.86, 3.87, 24.99], [-0.0, 2.11, 6.98], [-5.39, 6.18, 6.64], [1.8, 3.43, 6.7], [-5.39, 4.76, 8.25], [0.0, 0.75, 8.5], [-0.0, 3.39, 8.53], [0.0, 2.55, 10.47], [-5.39, 6.8, 10.47], [1.8, 4.19, 10.31], [-5.39, 5.2, 12.15], [0.0, 1.04, 12.15], [0.0, 3.64, 12.15], [0.0, 2.6, 13.95], [-5.39, 6.76, 13.95], [1.8, 4.16, 13.95], [-5.39, 5.2, 15.75], [0.0, 1.04, 15.75], [0.0, 3.64, 15.75], [0.0, 2.6, 17.55], [-5.39, 6.76, 17.55], [1.8, 4.16, 17.55], [-5.39, 5.2, 19.34], [0.0, 1.04, 19.34], [0.0, 3.64, 19.34], [-0.03, 2.5, 21.05], [-5.39, 6.85, 20.96], [1.99, 4.22, 21.19], [-5.33, 4.88, 23.22], [0.01, 0.98, 22.81], [0.06, 3.64, 22.77], [-0.03, 2.42, 24.36], [-5.51, 6.4, 24.71], [1.6, 3.75, 24.81], [-0.0, 7.31, 6.98], [1.8, 6.18, 6.64], [-1.8, 3.43, 6.7], [1.8, 4.76, 8.25], [0.0, 5.95, 8.5], [-3.6, 3.39, 8.53], [0.0, 7.75, 10.47], [-1.8, 1.6, 10.47], [-1.8, 4.19, 10.31], [1.8, 5.2, 12.15], [0.0, 6.24, 12.15], [-3.6, 3.64, 12.15], [-3.6, 2.6, 13.95], [-1.8, 1.56, 13.95], [-1.8, 4.16, 13.95], [1.8, 5.2, 15.75], [0.0, 6.24, 15.75], [-3.6, 3.64, 15.75], [-3.6, 2.6, 17.55], [-1.8, 1.56, 17.55], [-1.8, 4.16, 17.55], [1.8, 5.2, 19.34], [0.0, 6.24, 19.34], [-3.6, 3.64, 19.34], [-0.02, 7.81, 21.07], [-1.86, 1.56, 21.12], [-1.85, 4.18, 21.15], [1.82, 5.02, 23.11], [0.02, 6.12, 23.16], [-3.63, 3.55, 22.9], [0.14, 7.55, 24.66], [-1.57, 1.15, 24.89], [-1.77, 3.7, 24.59], [-4.34, 7.73, 38.26], [1.95, 5.13, 38.02], [1.06, 3.82, 35.94], [-3.44, 9.02, 35.97], [-4.34, 7.72, 33.76], [1.96, 5.12, 33.76], [1.06, 3.81, 31.52], [-3.43, 9.02, 31.57], [-4.35, 7.68, 29.44], [1.95, 5.11, 29.31], [1.07, 3.95, 26.87], [-3.52, 8.81, 27.33], [-0.74, 5.13, 38.26], [-1.64, 7.73, 38.02], [-2.54, 6.42, 35.94], [0.16, 6.42, 35.97], [-0.74, 5.12, 33.76], [-1.64, 7.72, 33.76], [-2.53, 6.41, 31.52], [0.16, 6.41, 31.56], [-0.74, 5.08, 29.33], [-1.63, 7.72, 29.31], [-2.28, 6.27, 26.9], [0.23, 6.58, 27.37], [-6.14, 5.13, 38.26], [0.16, 2.53, 38.02], [-0.74, 1.22, 35.94], [-5.23, 6.42, 35.97], [-6.13, 5.12, 33.76], [0.16, 2.52, 33.76], [-0.74, 1.22, 31.52], [-5.24, 6.4, 31.57], [-6.14, 5.12, 29.35], [0.17, 2.51, 29.23], [-0.76, 1.04, 26.99], [-5.21, 6.54, 27.24], [-2.54, 2.53, 38.26], [-3.44, 5.13, 38.02], [-4.34, 3.82, 35.94], [-1.64, 3.82, 35.97], [-2.54, 2.52, 33.76], [-3.44, 5.12, 33.76], [-4.33, 3.82, 31.52], [-1.63, 3.84, 31.57], [-2.5, 2.57, 29.43], [-3.43, 5.12, 29.2], [-4.54, 3.98, 26.97], [-1.61, 3.66, 27.17]], "largest_force_eV_per_A": 0.021}, "run_times": ["structure search with the learned potential PET-MAD and D3 (147 atoms): 343 s on 16 vCPUs (AMD EPYC).", "r²SCAN+rVV10 potentials and edges of a bulk crystal in our DFT code (6 atoms): 4 s on 16 vCPUs (AMD EPYC).", "HSE06 band edges of a bulk crystal in our DFT code (6 atoms): 6 s on 16 vCPUs (AMD EPYC).", "r²SCAN+rVV10 relaxation of a slab in our DFT code, 3 runs (48 to 147 atoms): 70 to 1,727 s each on 16 vCPUs (AMD EPYC, Intel Xeon).", "r²SCAN+rVV10 single point of a slab in our DFT code, 3 runs (48 to 147 atoms): 69 to 941 s each on 16 vCPUs (AMD EPYC, Intel Xeon)."]}